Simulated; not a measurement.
{"formula": "Fr5I2Cl3", "space_group": "C2/m", "property": "orbital make-up of the electronic states", "method": {"name": "r²SCAN+rVV10, with Löwdin's projections of the states", "program": "our DFT code", "known_error": "In our tests on 61 crystals, our DFT code and VASP agreed within 0.05 eV on a centre and 1 point on a share nine times in ten, but another choice of orbitals often changes a share by 10 to 60% of itself, and typically moves a centre by 0.1 eV, or by 0.3 for an early metal's d and 0.7 for a metal's p."}, "notes": ["Our DFT code projects the states on free atoms' orbitals, made orthogonal by Löwdin's method, and our own script averages over energy, so counts and shares are approximate.", "A shell's centre is the mean energy of the middle 80% of its filled states, over all its element's atoms, and its marks are the means around their 10% and 90% points. Its count includes its share of the bonds, so a formally empty shell has one too.", "Energies are from the valence-band top, and states are counted down to −17 eV. A shell may have gaps between its marks, so its centre is a mean and needn't be a level. Weight in a distant band can pull a mark far out, and the centre too.", "The shares of the highest filled and the lowest empty state are means over any states that are degenerate with them. Those within 0.3 eV can differ, since a flatter band nearby can outweigh that state.", "These states are calculated without spin–orbit coupling, which would split I 5p.", "The remaining notes are on the crystal's structure and ground state.", "Nearly all the compounds of Fr from which the hull is built are copies of like elements' compounds, so a missing competing phase is likelier than usual.", "The gap of a halide in r²SCAN+rVV10 is typically 25 to 35% too narrow, by our tests.", "With spin–orbit coupling a gap in r²SCAN+rVV10 is usually too narrow, so it needn't be nearer the real one than the gap without."], "caution": "Some of these results are doubtful; see the notes after them.", "structure": {"cell": {"a": 18.626, "b": 5.111, "c": 13.173, "beta": 126.13}, "sites": [["Fr", "2a", 0, 0, 0], ["Fr", "4i", 0.0877, 0, 0.4147], ["Fr", "4i", 0.2963, 0, 0.1926], ["I", "4i", 0.3323, 0, 0.7309], ["Cl", "2d", 0, 0.5, 0.5], ["Cl", "4i", 0.1161, 0, 0.8741]], "relaxed_in": "r²SCAN+rVV10", "starting_structure": "a guess, made by putting other elements into another crystal's structure, with its cell estimated from like compounds, by learned potentials and a fit to DFT's volumes"}, "values": {"filled_shells": {"I 5p": {"electrons_per_atom": 5.7, "centre_eV": -0.25, "lower_mark_eV": -0.6, "upper_mark_eV": -0.1}, "Cl 3p": {"electrons_per_atom": 5.8, "centre_eV": -0.86, "lower_mark_eV": -1.4, "upper_mark_eV": -0.6}}, "shares_within_0.3_eV_of_the_valence_band_top_percent": {"I 5p": 88, "Cl 3p": 7, "the rest": 5}, "shares_within_0.3_eV_of_the_conduction_band_bottom_percent": {"I 5p": 1, "Cl 3p": 1, "the rest": 98}, "shares_of_the_highest_filled_state_percent": {"I 5p": 96, "Cl 3p": 2, "the rest": 2}, "shares_of_the_lowest_empty_state_percent": {"the rest": 100}}, "ground_state": {"method": "r²SCAN+rVV10", "program": "our DFT code", "energy_above_hull_meV_per_atom": 72, "magnetic_order": "none"}, "notes_on_the_results": {"notes": ["The rest of the states lies in shells that aren't named, such as most elements' outer s, or in no orbital, as between the atoms. At the conduction-band bottom it is so large that the named shells are a poor description. Most metals' empty p shells aren't projected on, so their neighbours' counts and shares take in part of that weight."]}, "run_times": {"this_property": ["Our DFT code, r²SCAN+rVV10 single point with density of states (10 atoms, 6×6×6 k-mesh, 12×12×12 k-mesh for the density of states): 87 s on 16 vCPUs (AMD EPYC)."]}}